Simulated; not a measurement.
{"property": "nucleation of a metal on a surface: a small cluster, flat against heaped", "metal": "Nb", "atoms": 2, "substrate": "monolayer MoSe₂", "series": ["Nb clusters on monolayer MoSe₂, by the number of atoms", "Clusters of 2 atoms on monolayer MoSe₂, by the metal", "Clusters of 2 Nb atoms, by the substrate"], "slab": "It's one free-standing layer. Its cell has 48 atoms.", "method": "Plane-wave PAW DFT, with a dipole correction, a 2×2 k-mesh and 0.03 eV of Gaussian smearing, from which the energies are extrapolated to none. r²SCAN+rVV10 (cutoff 450 eV) chose the structures. PBEsol (420 eV) and rev-vdW-DF2 (420 eV) relaxed those again wherever they give a value, with no wider search. Each of these has its own lattice constant. HSE06+D3(BJ) (420 eV) gives single points on r²SCAN+rVV10's structures. In the DFT code each final energy had a search for lower electronic states with collinear spins, which doesn't try every magnetic order. There is no spin–orbit, zero-point or thermal term, and no vibrations were calculated. The free atom is in each method's lowest state, which needn't be the real atom's.", "search": "The learned potentials PET-MAD-S v1.6.0 and PET-OMat-S v1.0.0 (with D3) and a third one relaxed 350 random, grown and altered starts, and any that split or came within 4.3 Å of its periodic image was dropped. r²SCAN+rVV10 at 450 eV on a 1×1 k-mesh shifted off Γ began to relax 13 of their low structures, and went on with 7, of which 4 had the full settings. A potential also chose some of the relaxations' steps, but every structure here ends on DFT's own forces (at most 0.06 eV/Å, or 0.08 in the other relaxed methods).", "definitions": "A cluster is heaped if an atom sits on top of others, or stands over 1.2 Å above one and clearly further from the slab, so an upright one counts. Any other is called flat, and can be tilted, puckered or even three-dimensional. Either may be a saddle. One under which a bond of the slab has parted counts apart, as reacted. Reactions, alloying and defects weren't searched for. But for their difference, the energies are of the lower of flat and heaped, and a positive binding is a gain.", "known_errors": "This method missed our own marks against measurements. In r²SCAN+rVV10, dimers' binding on metals had a median error of 47% (0.09 eV; always guessing the measured median gives 34%), too strong in 6 of 14, with the right sign in 10 of 11 changes over 0.1 eV. Lone atoms' binding, nearly all on metals, had a median error of 26% (0.53 eV; always guessing the measured median gives 15%), too strong in 21 of 26, with the right sign in 48 of 62 changes over 0.1 eV. Whether the flat cluster of six is the lower gave the observed wetting in 50 of 59 pairs, and wrongly said 'wets' in 9 and 'does not wet' in 0, while guessing that metals alone are wetted gets 50. No nitride, silica or passivated face was among these. A search of twice the effort from another seed, on 25 random pairs of this sort, ended over 0.1 eV lower for 8 of 129 structures and as much higher for 1 (by at most 1.2 eV, or 11% of that one's binding against free atoms). It found 6 forms that the first hadn't, and missed 3. With a denser mesh (and a metal one layer thicker) or a wider sheet, the binding per atom of 12 clusters of four against free atoms moved by at most 0.09 eV (2%). Heaped less flat moved by at most 0.11 eV (10% of its mean size), but for one case whose new search missed the lowest heap, by 2.0 eV.", "doubts": ["Some of these results are doubtful; see the notes after them."], "energies_eV": {"heaped less flat, for the whole cluster (positive if flat is lower)": {"r²SCAN+rVV10": 0.61, "PBEsol": 1.0, "rev-vdW-DF2": 0.75, "HSE06+D3(BJ)": 0.65}, "binding per atom, against lone adatoms": {"r²SCAN+rVV10": 0.72, "HSE06+D3(BJ)": 0.6}, "binding of the last atom, against a lone adatom": {"r²SCAN+rVV10": 1.45, "HSE06+D3(BJ)": 1.2}, "energy per atom over the bulk metal": {"r²SCAN+rVV10": 3.86, "PBEsol": 3.77, "rev-vdW-DF2": 3.7}, "binding per atom, against free atoms": {"r²SCAN+rVV10": 2.9, "PBEsol": 3.94, "rev-vdW-DF2": 3.64, "HSE06+D3(BJ)": 3.04}}, "agreement_on_the_sign": {"heaped less flat, for the whole cluster (positive if flat is lower)": "all 4 methods agree", "binding per atom, against lone adatoms": "all 4 methods agree"}, "reacted_over_the_lowest_intact_in_r²SCAN+rVV10_eV": -3.77, "structures_in_r²SCAN+rVV10": {"surface_cell_ang": [[13.22, 0.0], [6.61, 11.44]], "flat": {"shape": "a line", "raised_atoms": 0, "distances_between_neighbours_ang": [2.31], "each_atom's_nearest_in_the_slab_ang": ["Se 2.44, Se 2.53", "Se 2.44, Se 2.53"], "heights_over_the_clean_slab's_highest_atom_but_H_ang": [1.69, 1.69], "largest_move_of_a_slab_atom_but_H_ang": 0.36, "bader_charge_e": 1.33, "atoms'_Hirshfeld_moments_muB": [0.6, 0.6], "moment_of_the_cell_muB": 2.0, "highest_filled_and_lowest_empty_level_on_the_mesh_from_the_vacuum_eV": [-4.12, -3.72], "binding_within_the_cluster_lifted_off_and_frozen_eV": 3.09, "binding_of_that_frozen_cluster_to_the_slab_eV": 2.7, "distance_to_its_periodic_image_ang": 10.9, "atoms_from_its_middle_ang": ["Nb -0.58 1.00 0.00", "Nb 0.58 -1.00 0.00"], "nearest_slab_atoms_ang": ["Se -1.27 -0.73 -1.56", "Se 0.83 2.34 -1.62", "Se 2.44 -0.45 -1.62", "Se 0.68 -3.42 -1.65", "Se -2.62 2.29 -1.65", "Mo 0.67 -1.45 -3.29", "Mo -0.92 1.31 -3.29"]}, "heaped": {"shape": "a line", "raised_atoms": 1, "distances_between_neighbours_ang": [2.05], "each_atom's_nearest_in_the_slab_ang": ["Se 3.70", "Se 2.66, Se 2.66, Se 2.77"], "heights_over_the_clean_slab's_highest_atom_but_H_ang": [3.34, 1.87], "largest_move_of_a_slab_atom_but_H_ang": 0.07, "bader_charge_e": 0.62, "atoms'_Hirshfeld_moments_muB": [2.1, -0.1], "moment_of_the_cell_muB": 2.0, "highest_filled_and_lowest_empty_level_on_the_mesh_from_the_vacuum_eV": [-4.11, -3.65], "binding_within_the_cluster_lifted_off_and_frozen_eV": 3.59, "binding_of_that_frozen_cluster_to_the_slab_eV": 1.59, "distance_to_its_periodic_image_ang": 12.0, "atoms_from_its_middle_ang": ["Nb -0.07 0.71 0.73", "Nb 0.07 -0.71 -0.73"], "nearest_slab_atoms_ang": ["Se -1.62 0.18 -2.58", "Se 1.77 0.19 -2.58", "Se 0.06 -2.77 -2.58"]}, "reacted": {"shape": "a line", "distances_between_neighbours_ang": [2.44], "each_atom's_nearest_in_the_slab_ang": ["Se 2.67, Mo 2.72, Mo 2.73, Se 2.82, Se 2.82, Mo 2.98", "Se 2.40, Se 2.58, Se 2.58"], "heights_over_the_clean_slab's_highest_atom_but_H_ang": [0.25, 1.46], "slab_bonds_parted": {"Mo–Se": 3}, "largest_move_of_a_slab_atom_but_H_ang": 2.93, "bader_charge_e": 1.98, "atoms'_Hirshfeld_moments_muB": [0.0, 0.0], "moment_of_the_cell_muB": 0.0, "highest_filled_and_lowest_empty_level_on_the_mesh_from_the_vacuum_eV": [-5.22, -4.43], "distance_to_its_periodic_image_ang": 11.5, "atoms_from_its_middle_ang": ["Nb -0.92 0.53 -0.60", "Nb 0.92 -0.53 0.60"], "nearest_slab_atoms_ang": ["Se -0.73 0.43 2.06", "Se 2.81 0.35 -0.92", "Se 1.10 -2.61 -0.91", "Mo -0.48 2.22 -2.69", "Mo -2.16 -0.70 -2.70", "Se -2.11 3.07 -0.92", "Se -3.71 0.28 -0.92", "Mo 1.08 -0.62 -2.50", "Se 1.14 3.08 -0.94", "Se -2.11 -2.53 -0.94"]}}, "states_in_HSE06+D3(BJ)": {"flat": {"moment_of_the_cell_muB": 2.0, "highest_filled_and_lowest_empty_level_on_the_mesh_from_the_vacuum_eV": [-4.2, -3.43]}, "heaped": {"moment_of_the_cell_muB": 2.0, "highest_filled_and_lowest_empty_level_on_the_mesh_from_the_vacuum_eV": [-4.2, -3.49]}, "clean slab": {"band_edges_from_the_vacuum_on_a_3x3_mesh_through_Gamma_eV": [-5.72, -3.81]}, "D3's_part_of_heaped_less_flat_which_can_jump_with_coordination_eV": 0.28}, "lone_adatom": {"binding_against_the_free_atom_eV": {"r²SCAN+rVV10": 2.17, "HSE06+D3(BJ)": 2.44}, "in_r²SCAN+rVV10": {"each_atom's_nearest_in_the_slab_ang": ["Se 2.50, Se 2.50, Se 2.50"], "heights_over_the_clean_slab's_highest_atom_but_H_ang": [1.51], "largest_move_of_a_slab_atom_but_H_ang": 0.18, "bader_charge_e": 0.91, "atoms'_Hirshfeld_moments_muB": [2.8], "moment_of_the_cell_muB": 5.0, "highest_filled_and_lowest_empty_level_on_the_mesh_from_the_vacuum_eV": [-4.03, -3.33]}}, "free_atom's_unpaired_electrons": {"r²SCAN+rVV10": 5.0, "PBEsol": 5.0, "rev-vdW-DF2": 5.0, "HSE06+D3(BJ)": 5.0}, "bulk_metal_cohesive_energy_eV": {"r²SCAN+rVV10": 6.76, "PBEsol": 7.7, "rev-vdW-DF2": 7.34}, "clean_slab_in_r²SCAN+rVV10": {"band_edges_from_the_vacuum_on_a_3x3_mesh_through_Gamma_eV": [-5.58, -4.01]}, "notes_on_the_results": {"doubts": ["With 2 Nb a reacted structure lies lower in r²SCAN+rVV10, so the intact ones that the energies use are only metastable.", "The program questioned the state or energy of the free atom in PBEsol (fractionally_occupied_shell) and the free atom in rev-vdW-DF2 (fractionally_occupied_shell)."]}, "run_times": ["relaxations with a learned potential, and not DFT, 6 runs (49 to 50 atoms): 1 to 12 s each on one shared H100.", "search for a cluster's structures on the learned potential PET-MAD-S v1.6.0, 2 runs (49 to 50 atoms): 105 to 141 s each on 8 vCPUs (AMD EPYC, Intel Xeon).", "search for a cluster's structures on the learned potential PET-OMat-S v1.0.0, 2 runs (49 to 50 atoms): 106 to 122 s each on 8 vCPUs (AMD EPYC, Intel Xeon).", "r²SCAN+rVV10 points of a first look at a cluster, in the DFT code, 7 runs (49 to 50 atoms): 13 to 18 s each on one H100.", "r²SCAN+rVV10 points of a first look at a cluster (first steps chosen on PET-MAD-S v1.6.0, corrected to them), in the DFT code, 7 runs (49 to 50 atoms): 19 to 28 s each on one H100.", "r²SCAN+rVV10 points of a first look at a cluster (first steps chosen on PET-OMat-S v1.0.0, corrected to them), in the DFT code, 7 runs (49 to 50 atoms): 18 to 32 s each on one H100.", "r²SCAN+rVV10 points that relax a cluster (first steps chosen on PET-OMat-S v1.0.0, corrected to them), in the DFT code, 5 runs (49 to 50 atoms): 14 to 39 s each on one H100.", "r²SCAN+rVV10 points that relax a cluster (first steps chosen on PET-MAD-S v1.6.0, corrected to them), in the DFT code, 3 runs (50 atoms): 16 to 60 s each on one H100.", "r²SCAN+rVV10 points that relax a cluster, in the DFT code (50 atoms): 9 s on one H100.", "r²SCAN+rVV10 points that relax a cluster, with the search for lower states (first steps chosen on PET-OMat-S v1.0.0, corrected to them), in the DFT code, 4 runs (49 to 50 atoms): 27 to 88 s each on one H100.", "r²SCAN+rVV10 points that relax a cluster, with the search for lower states (first steps chosen on PET-MAD-S v1.6.0, corrected to them), in the DFT code (50 atoms): 50 s on one H100.", "PBEsol points that relax a cluster, with the search for lower states (first steps chosen on PET-MAD-S v1.6.0, corrected to them), in the DFT code (50 atoms): 39 s on one H100.", "rev-vdW-DF2 points that relax a cluster, with the search for lower states (first steps chosen on PET-MAD-S v1.6.0, corrected to them), in the DFT code (50 atoms): 70 s on one H100.", "HSE06+D3(BJ) single point of a cluster on its slab, with the search for lower states, in the DFT code, 3 runs (49 to 50 atoms): 74 to 150 s each on one H100.", "r²SCAN+rVV10 single points of a cluster lifted off its slab, with the search for lower states, in the DFT code, 2 runs (2 atoms): 12 to 13 s each on one H100.", "PBEsol points that relax a cluster, with the search for lower states (first steps chosen on PET-OMat-S v1.0.0, corrected to them), in the DFT code, 2 runs (49 to 50 atoms): 22 to 33 s each on one H100.", "rev-vdW-DF2 points that relax a cluster, with the search for lower states (first steps chosen on PET-OMat-S v1.0.0, corrected to them), in the DFT code, 2 runs (49 to 50 atoms): 24 to 30 s each on one H100.", "r²SCAN+rVV10 scan of a sheet's lattice constant in the DFT code (3 atoms): 17 s on 8 vCPUs (AMD EPYC).", "r²SCAN+rVV10 relaxation of a clean slab (48 atoms): 261 s on 16 vCPUs (AMD EPYC).", "test of whether clusters break a slab's bonds, on the learned potential PET-MAD-S v1.6.0 (52 atoms): 59 s on 4 vCPUs (Intel Xeon).", "test of whether clusters break a slab's bonds, on the learned potential PET-OMat-S v1.0.0 (52 atoms): 54 s on 4 vCPUs (Intel Xeon).", "drawing of a cluster's random starts, 14 runs (49 to 54 atoms): 2 to 4 s each on 4 vCPUs (AMD EPYC, Intel Xeon).", "PBEsol scan of a sheet's lattice constant in the DFT code (3 atoms): 14 s on 8 vCPUs (AMD EPYC).", "PBEsol relaxation of a clean slab, 2 runs (48 atoms): 10 to 59 s each on 16 vCPUs (AMD EPYC).", "rev-vdW-DF2 scan of a sheet's lattice constant in the DFT code (3 atoms): 22 s on 8 vCPUs (AMD EPYC).", "rev-vdW-DF2 relaxation of a clean slab, 2 runs (48 atoms): 15 to 73 s each on 16 vCPUs (AMD EPYC).", "r²SCAN+rVV10 single point of a clean slab, with the search for lower states, in the DFT code (48 atoms): 196 s on 16 vCPUs (AMD EPYC).", "r²SCAN+rVV10 states of a free atom in the DFT code (1 atoms): 89 s on 8 vCPUs (AMD EPYC).", "r²SCAN+rVV10 relaxation of a bulk metal in the DFT code (1 atoms): 10 s on 8 vCPUs (AMD EPYC).", "r²SCAN+rVV10 single point of a clean slab, for its band edges, in the DFT code (48 atoms): 8 s on one H100.", "PBEsol single point of a clean slab, with the search for lower states, in the DFT code (48 atoms): 48 s on 16 vCPUs (AMD EPYC).", "PBEsol states of a free atom in the DFT code (1 atoms): 28 s on 8 vCPUs (AMD EPYC).", "PBEsol relaxation of a bulk metal in the DFT code (1 atoms): 8 s on 8 vCPUs (AMD EPYC).", "rev-vdW-DF2 single point of a clean slab, with the search for lower states, in the DFT code (48 atoms): 58 s on 16 vCPUs (AMD EPYC).", "rev-vdW-DF2 states of a free atom in the DFT code (1 atoms): 267 s on 8 vCPUs (AMD EPYC).", "rev-vdW-DF2 relaxation of a bulk metal in the DFT code (1 atoms): 9 s on 8 vCPUs (AMD EPYC).", "HSE06+D3(BJ) single point of a clean slab, with the search for lower states, in the DFT code (48 atoms): 37 s on one H200.", "HSE06+D3(BJ) states of a free atom in the DFT code (1 atoms): 329 s on 8 vCPUs (AMD EPYC 9755).", "HSE06+D3(BJ) single point of a clean slab, for its band edges, in the DFT code (48 atoms): 8 s on one H200."]}